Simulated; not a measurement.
{"material": "Cm B₄C(010) on I-42d AgInTe₂(110)", "family": "junctions of semiconductors and insulators", "design": {"substrate": "AgInTe2", "film": "B4C", "fit": 1}, "method": "One abrupt interface between two stoichiometric slabs in vacuum, at 0 K, with the film strained to the substrate. Indices are on the axes of each space group's standard setting. Each crystal was relaxed beforehand in r²SCAN+rVV10 in VASP. The learned potential PET-MAD ranked its faces and endings, and with D3 chose the arrangement, and but for magnetic metals and some other magnets set the film's thinning and inner displacements and each slab's far face, which DFT holds as they are. r²SCAN+rVV10 in our DFT code (PAW, 480 eV, dipole correction) relaxed up to 6 Å on each side of the interface, and the same atoms of each slab alone, for up to three pairs of endings. The values are those of the pair with the highest work of separation less the cost of its two cuts, which is the potential's less what the bare slabs gain in DFT. Band edges are those of the unstrained bulk crystals in HSE06, plus any spin–orbit shift from r²SCAN in VASP, lined up by the atoms' potentials in each slab's middle, and followed to the interface along any field there.", "check_against_measurements": {"summary": "The valence offsets were compared with published measurements on 103 pairs, whatever face was measured, and the conduction offsets on 40, many of them derived from measured gaps. They were 0.91 and 0.93 eV off (root mean square). Half of the valence offsets were within 0.38 eV, but 19 missed by over 1 eV, and the worst by 3.9 eV. Sorted afterwards, those with a face that is said to be made neutral by a partly filled plane, or with a warning of a field, did no better than predicting no change, and those with a gap of over 6 eV were about 1.2 eV off. The work and the dipole are unchecked. About a fifth of the library was added after this comparison: most of its magnets, ordered alloys and semimetals, every crystal of over 24 atoms, and those with Pr, Nd or a noble gas.", "properties": {"valence offset": {"bar": "missed, with a mean error in a change of 0.92 eV, against a bar of 0.35 and 1.76 for predicting no change", "least_change_taken_as_resolved": "0.95 eV"}, "conduction offset": {"bar": "missed, with a mean error in a change of 0.70 eV, against a bar of 0.35 and 1.42 for predicting no change", "least_change_taken_as_resolved": "0.95 eV"}}}, "known_limit": "Our DFT code often warns that a k-mesh, which is shifted off Γ, lacks the crystal's symmetry. For 107 bulk crystals with that warning, the HSE06 gaps were within 0.1 eV of VASP's. Its effect on the slabs is untested.", "warnings": ["B₄C is a small ordered cell, which stands for a crystal whose mixed atoms are usually disordered. Its gap and band edges may differ from a random one's by a few tenths of an eV.", "Real boron carbide's gap is much narrower than any ordered cell's.", "Nothing tests how far the two crystals would react in time, or whether this interface could be grown. Other faces, endings or oxygen contents can give very different values."], "caution": "Some of these results are doubtful; see the notes after them.", "substrate": {"formula": "AgInTe2", "space_group": "I-42d", "lattice_lengths_A": [6.496, 6.496, 12.691], "face": "(110)", "cells_in_the_ending": 1, "outer_planes_before_relaxing": "AgInTe₂, AgInTe₂ at 2.3 Å", "on_the_relaxed_bare_face": "each element's outermost atom lies at a depth of 0.0 Å for Te, 1.1 Å for In and 1.2 Å for Ag", "hse06_gap_eV": 0.8, "r2scan_rvv10_gap_without_spin_orbit_coupling_eV": 0.55, "spin_orbit_coupling_included": true, "bare_ionisation_energy_eV": 5.24, "bare_electron_affinity_eV": 4.44}, "film": {"formula": "B4C", "space_group": "Cm", "lattice_lengths_A": [8.747, 5.592, 5.041], "face": "(010)", "cells_in_the_ending": 1, "outer_planes_before_relaxing": "B₂, B₂ at 0.5 Å, B₄C₃ at 1.4 Å, B₂ at 2.3 Å", "on_the_relaxed_bare_face": "each element's outermost atom lies at a depth of 0.0 Å for B and 1.3 Å for C", "note": "The lattice lengths are the unstrained crystal's, and the bare levels the strained film's.", "hse06_gap_eV": 3.78, "r2scan_rvv10_gap_without_spin_orbit_coupling_eV": 3.19, "spin_orbit_coupling_included": false, "bare_ionisation_energy_eV": 6.07, "bare_electron_affinity_eV": 2.28}, "fit": "3 cells of B₄C(010) on 2 of AgInTe₂(110), with [101] along [1-11], in 116.6 Å² and 350 atoms; the film is strained by +4.9% and −4.1% in the plane and −0.3% along its normal", "values": {"valence_offset_eV": -1.19, "conduction_offset_eV": 1.8, "work_of_separation_J_per_m2": 1.72, "shortest_distance_across_A": 2.13, "interface_dipole_eV": -0.36, "alignment": "straddling (type I), with the lower conduction edge in AgInTe₂ and the higher valence edge in AgInTe₂"}, "standard_errors": {}, "definitions": {"valence_offset_eV": "The film's valence edge less the substrate's.", "conduction_offset_eV": "The film's conduction edge less the substrate's.", "work_of_separation_J_per_m2": "The energy to part the interface into two relaxed slabs, with the film still strained.", "shortest_distance_across_A": "The shortest distance between an atom of the substrate and one of the film.", "interface_dipole_eV": "How far joining raises the film's levels against the substrate's, from where a common vacuum level puts them."}, "search": ["the learned potential PET-MAD, with D3's dispersion, relaxed 32 placings of 2 pairs of endings, and has a work of separation of 1.78 J/m² for this one", "AgInTe₂ ends, before relaxing and in one cell of its face, in AgInTe₂, AgInTe₂ at 2.3 Å", "B₄C ends, before relaxing and in one cell of its face, in B₂, B₂ at 0.5 Å, B₄C₃ at 1.4 Å, B₂ at 2.3 Å"], "other_endings": ["in the same DFT with B₄C ending in B, B₂ at 0.5 Å, B at 1.0 Å, B₄C₃ at 1.9 Å (the cut goes through a plane of B₂, and leaves it partly filled, with B), which ranks 0.55 J/m² behind: valence offset −1.11 eV, conduction offset +1.87 eV, dipole +0.57 eV and work of separation 0.89 J/m², with a bare ionisation energy of 6.92 eV for B₄C and B–In nearest across (its joined cell's furthest atom, of Te, moved 2.39 Å; less sure, for states deep in a bare slab's gap, a rearranged joined cell, a rearranged bare slab and the start of a reaction or of mixing)"], "bonding": "shortest distance across 2.13 Å (B–Ag, the film's atom first); contacts within 1.17 times their covalent radii and 0.7 Å of both atoms' shortest: B–Ag 2.6 per nm² at 2.13–2.38 Å, B–Te 6.9 per nm² at 2.21–2.37 Å, C–In 2.6 per nm² at 2.27–2.49 Å, B–In 1.7 per nm² at 2.28–2.32 Å", "structure": {"cell_A": [[7.834, 0.0, 0.0], [2.941, 14.884, 0.0], [0.0, 0.0, 51.84]], "symbols": "Te Ag In Te Te Ag In Te Te Ag In Te Te Ag In Te Te Ag In Te Te Ag In Te Te Ag In Te Te Ag In Te Te Ag In Te Te Ag In Te Te Ag In Te Te Ag In Te Te Ag In Te Te Ag In Te Te Ag In Te Te Ag In Te Te Ag In Te Te Ag In Te Te Ag In Te Te Ag In Te B B B B B B B B C C C B B B B B B B B B B B B C C C B B B B B B B B B B B B C C C B B B B B B B B B B B B C C C B B B B B B B B B B B B C C C B B B B B B B B B B B B C C C B B B B B B B B B B B B C C C B B B B B B B B B B B B C C C B B B B B B B B B B B B C C C B B B B B B B B B B B B C C C B B B B B B B B B B B B C C C B B B B B B B B B B B B C C C B B B B B B B B B B B B C C C B B B B B B B B B B B B C C C B B B B B B B B B B B B C C C B B B B B B B B B B B B C C C B B B B B B B B B B B B C C C B B B B B B B B B B B B C C C B B B B", "substrate_atoms": 80, "positions_from_the_learned_potential_A": [[3.86, 2.85, 7.0], [8.75, 7.6, 7.75], [6.21, 4.16, 7.7], [6.59, 6.55, 6.5], [2.86, 6.51, 9.33], [3.22, 14.59, 9.02], [2.59, 3.72, 9.32], [7.85, 2.61, 9.33], [6.66, 6.5, 11.56], [6.61, 3.72, 11.58], [3.92, 0.0, 11.58], [3.99, 2.81, 11.59], [7.91, 2.81, 13.85], [2.69, 3.72, 13.87], [0.0, 0.0, 13.87], [2.74, 6.5, 13.89], [3.97, 2.77, 16.15], [3.92, 0.0, 16.17], [6.61, 3.72, 16.17], [6.68, 6.53, 16.19], [2.77, 6.53, 18.45], [0.0, 0.0, 18.47], [2.69, 3.72, 18.47], [7.88, 2.77, 18.49], [6.66, 6.5, 20.74], [6.61, 3.72, 20.76], [3.92, 0.0, 20.76], [3.99, 2.81, 20.78], [7.91, 2.81, 23.04], [2.69, 3.72, 23.06], [0.0, 0.0, 23.06], [2.74, 6.5, 23.08], [3.62, 3.38, 25.77], [4.21, 0.8, 25.34], [6.28, 3.66, 25.15], [6.82, 6.44, 25.23], [2.44, 7.29, 27.62], [4.18, 13.58, 27.35], [3.78, 2.76, 28.75], [8.05, 2.72, 27.18], [9.25, 10.29, 7.0], [3.36, 0.16, 7.75], [3.77, 11.6, 7.7], [4.14, 13.99, 6.5], [8.25, 13.95, 9.33], [5.67, 7.15, 9.02], [7.97, 11.16, 9.32], [5.4, 10.05, 9.33], [4.21, 13.94, 11.56], [4.16, 11.16, 11.58], [9.3, 7.44, 11.58], [9.38, 10.25, 11.59], [5.46, 10.25, 13.85], [8.08, 11.16, 13.87], [5.39, 7.44, 13.87], [8.13, 13.94, 13.89], [9.35, 10.22, 16.15], [9.3, 7.44, 16.17], [4.16, 11.16, 16.17], [4.24, 13.97, 16.19], [8.15, 13.97, 18.45], [5.39, 7.44, 18.47], [8.08, 11.16, 18.47], [5.44, 10.22, 18.49], [4.21, 13.94, 20.74], [4.16, 11.16, 20.76], [9.3, 7.44, 20.76], [9.38, 10.25, 20.78], [5.46, 10.25, 23.04], [8.08, 11.16, 23.06], [5.39, 7.44, 23.06], [8.13, 13.94, 23.08], [9.86, 10.71, 26.21], [9.3, 8.03, 25.12], [4.76, 11.21, 25.6], [4.89, 13.99, 24.8], [8.72, 13.91, 26.73], [5.2, 6.69, 28.13], [6.6, 12.73, 28.35], [6.22, 9.25, 27.32], [4.14, 7.05, 45.33], [5.19, 8.29, 45.34], [3.67, 8.54, 44.81], [5.66, 6.79, 44.79], [3.0, 7.08, 44.03], [4.97, 9.44, 44.03], [6.34, 8.3, 44.05], [8.6, 7.69, 44.31], [4.38, 6.04, 44.01], [7.81, 8.79, 43.94], [1.56, 6.58, 43.94], [5.82, 6.79, 43.08], [3.54, 8.59, 43.09], [8.49, 9.49, 42.71], [8.7, 5.9, 42.71], [5.27, 8.38, 42.6], [4.08, 6.99, 42.58], [6.99, 6.09, 42.13], [2.35, 9.28, 42.13], [7.5, 9.56, 41.25], [8.37, 6.95, 41.25], [1.87, 5.81, 41.25], [4.19, 5.16, 41.2], [8.83, 8.54, 41.25], [3.43, 6.36, 41.24], [5.98, 8.96, 41.25], [2.38, 9.28, 40.35], [6.97, 6.09, 40.35], [4.1, 7.0, 39.9], [5.27, 8.38, 39.89], [8.7, 5.9, 39.82], [8.51, 9.48, 39.81], [3.55, 8.57, 39.36], [5.8, 6.8, 39.36], [3.08, 7.08, 38.46], [4.93, 9.43, 38.46], [6.28, 8.3, 38.46], [8.58, 7.64, 38.46], [4.41, 6.07, 38.46], [7.83, 8.84, 38.46], [1.57, 6.48, 38.46], [5.8, 6.8, 37.57], [3.55, 8.57, 37.56], [8.51, 9.48, 37.11], [8.7, 5.9, 37.1], [5.27, 8.38, 37.04], [4.1, 7.0, 37.03], [6.97, 6.09, 36.58], [2.38, 9.28, 36.57], [7.49, 9.56, 35.68], [8.36, 6.95, 35.68], [1.87, 5.82, 35.67], [4.18, 5.16, 35.67], [8.82, 8.55, 35.68], [3.43, 6.36, 35.67], [5.97, 8.96, 35.68], [2.38, 9.28, 34.78], [6.97, 6.09, 34.78], [4.1, 7.0, 34.33], [5.27, 8.38, 34.31], [8.7, 5.9, 34.25], [8.51, 9.48, 34.24], [3.55, 8.57, 33.79], [5.8, 6.8, 33.78], [3.07, 7.09, 32.91], [4.93, 9.43, 32.9], [6.27, 8.28, 32.89], [8.6, 7.68, 32.95], [4.42, 6.06, 32.9], [7.83, 8.87, 32.89], [1.55, 6.5, 32.92], [5.79, 6.81, 31.98], [3.5, 8.55, 31.99], [8.48, 9.5, 31.55], [8.66, 5.92, 31.6], [5.22, 8.42, 31.48], [4.08, 7.0, 31.48], [6.96, 6.07, 30.99], [2.32, 9.19, 30.93], [7.35, 9.73, 30.25], [8.28, 6.92, 30.14], [1.89, 5.8, 30.24], [4.38, 5.36, 29.74], [8.61, 8.52, 30.13], [3.38, 6.23, 30.33], [5.83, 9.25, 30.35], [2.03, 9.02, 29.12], [7.04, 6.02, 29.17], [8.82, 5.87, 28.79], [8.18, 9.53, 28.74], [5.12, 12.01, 45.33], [6.17, 13.25, 45.34], [4.65, 13.51, 44.81], [6.64, 11.75, 44.79], [3.98, 12.05, 44.03], [5.95, 14.41, 44.03], [7.32, 13.26, 44.05], [9.58, 12.65, 44.31], [5.36, 11.0, 44.01], [8.79, 13.75, 43.94], [2.54, 11.54, 43.94], [6.8, 11.75, 43.08], [4.52, 13.55, 43.09], [9.47, 14.45, 42.71], [9.68, 10.86, 42.71], [6.26, 13.34, 42.6], [5.06, 11.95, 42.58], [7.97, 11.05, 42.13], [3.34, 14.25, 42.13], [8.48, 14.53, 41.25], [9.36, 11.91, 41.25], [2.85, 10.77, 41.25], [5.17, 10.13, 41.2], [9.81, 13.5, 41.25], [4.41, 11.32, 41.24], [6.96, 13.92, 41.25], [3.36, 14.24, 40.35], [7.95, 11.05, 40.35], [5.08, 11.96, 39.9], [6.25, 13.34, 39.89], [9.68, 10.86, 39.82], [9.49, 14.44, 39.81], [4.53, 13.53, 39.36], [6.78, 11.76, 39.36], [4.06, 12.04, 38.46], [5.92, 14.39, 38.46], [7.26, 13.26, 38.46], [9.57, 12.6, 38.46], [5.39, 11.03, 38.46], [8.81, 13.8, 38.46], [2.55, 11.44, 38.46], [6.78, 11.76, 37.57], [4.53, 13.53, 37.56], [9.49, 14.44, 37.11], [9.68, 10.86, 37.1], [6.25, 13.34, 37.04], [5.08, 11.96, 37.03], [7.95, 11.05, 36.58], [3.36, 14.24, 36.57], [8.47, 14.52, 35.68], [9.34, 11.91, 35.68], [2.85, 10.78, 35.67], [5.16, 10.12, 35.67], [9.8, 13.51, 35.68], [4.41, 11.32, 35.67], [6.96, 13.92, 35.68], [3.36, 14.24, 34.78], [7.95, 11.05, 34.78], [5.08, 11.96, 34.33], [6.25, 13.34, 34.31], [9.68, 10.86, 34.25], [9.49, 14.44, 34.24], [4.53, 13.53, 33.79], [6.78, 11.76, 33.78], [4.08, 12.04, 32.85], [5.92, 14.38, 32.87], [7.26, 13.26, 32.88], [9.59, 12.57, 32.89], [5.41, 11.01, 32.88], [8.84, 13.78, 32.89], [2.57, 11.4, 32.83], [6.81, 11.78, 32.0], [4.54, 13.49, 31.92], [9.5, 14.42, 31.54], [9.74, 10.82, 31.45], [6.26, 13.34, 31.43], [5.09, 11.86, 31.38], [8.03, 11.13, 31.04], [3.37, 14.24, 30.92], [8.44, 14.6, 30.14], [9.44, 11.89, 29.98], [2.9, 10.59, 29.96], [5.31, 10.05, 29.23], [9.82, 13.55, 30.03], [4.5, 11.0, 30.1], [6.98, 14.02, 30.16], [3.28, 14.34, 29.16], [7.96, 11.15, 29.29], [9.5, 10.67, 28.52], [9.42, 14.66, 28.68], [3.16, 2.09, 45.33], [4.21, 3.33, 45.34], [2.69, 3.58, 44.81], [4.68, 1.83, 44.79], [2.02, 2.12, 44.03], [3.99, 4.48, 44.03], [5.36, 3.33, 44.05], [7.62, 2.73, 44.31], [3.4, 1.08, 44.01], [6.83, 3.83, 43.94], [0.57, 1.62, 43.94], [4.84, 1.83, 43.08], [2.56, 3.62, 43.09], [7.51, 4.53, 42.71], [7.71, 0.94, 42.71], [4.29, 3.42, 42.6], [3.1, 2.03, 42.58], [6.01, 1.13, 42.13], [1.37, 4.32, 42.13], [6.51, 4.6, 41.25], [7.39, 1.99, 41.25], [0.89, 0.85, 41.25], [3.21, 0.2, 41.2], [7.85, 3.58, 41.25], [2.45, 1.4, 41.24], [5.0, 4.0, 41.25], [1.4, 4.32, 40.35], [5.99, 1.13, 40.35], [3.12, 2.03, 39.9], [4.29, 3.42, 39.89], [7.72, 0.94, 39.82], [7.53, 4.52, 39.81], [2.57, 3.61, 39.36], [4.82, 1.84, 39.36], [2.1, 2.12, 38.46], [3.95, 4.47, 38.46], [5.29, 3.34, 38.46], [7.6, 2.68, 38.46], [3.43, 1.11, 38.46], [6.85, 3.88, 38.46], [0.59, 1.51, 38.46], [4.82, 1.84, 37.57], [2.57, 3.61, 37.56], [7.53, 4.52, 37.11], [7.72, 0.94, 37.1], [4.29, 3.42, 37.04], [3.12, 2.04, 37.03], [5.99, 1.13, 36.58], [1.4, 4.32, 36.57], [6.51, 4.6, 35.68], [7.38, 1.99, 35.68], [0.89, 0.86, 35.67], [3.2, 0.2, 35.67], [7.84, 3.59, 35.68], [2.45, 1.4, 35.67], [4.99, 3.99, 35.68], [1.4, 4.32, 34.78], [5.99, 1.13, 34.78], [3.12, 2.03, 34.33], [4.29, 3.42, 34.31], [7.72, 0.94, 34.25], [7.53, 4.52, 34.24], [2.57, 3.61, 33.79], [4.82, 1.84, 33.78], [2.11, 2.13, 32.9], [3.98, 4.47, 32.89], [5.31, 3.33, 32.9], [7.62, 2.67, 32.94], [3.44, 1.1, 32.89], [6.87, 3.87, 32.91], [0.6, 1.5, 32.9], [4.82, 1.85, 32.04], [2.6, 3.63, 32.04], [7.53, 4.53, 31.59], [7.74, 0.91, 31.56], [4.33, 3.45, 31.46], [3.11, 2.05, 31.46], [6.01, 1.15, 31.1], [1.42, 4.33, 31.11], [6.57, 4.56, 30.09], [7.39, 2.03, 30.24], [0.89, 0.9, 30.08], [3.21, 0.26, 29.96], [7.93, 3.58, 30.23], [2.41, 1.4, 30.17], [5.05, 4.13, 30.19], [1.58, 4.26, 29.38], [5.9, 1.32, 29.37], [7.54, 1.15, 28.75], [7.77, 4.39, 28.74]], "relaxed_positions_A": [[3.86, 2.85, 7.0], [8.75, 7.6, 7.75], [6.21, 4.16, 7.7], [6.59, 6.55, 6.5], [2.86, 6.51, 9.33], [3.22, 14.59, 9.02], [2.59, 3.72, 9.32], [7.85, 2.61, 9.33], [6.66, 6.5, 11.56], [6.61, 3.72, 11.58], [3.92, 0.0, 11.58], [3.99, 2.81, 11.59], [7.91, 2.81, 13.85], [2.69, 3.72, 13.87], [0.0, 0.0, 13.87], [2.74, 6.5, 13.89], [3.97, 2.77, 16.15], [3.92, 0.0, 16.17], [6.61, 3.72, 16.17], [6.68, 6.53, 16.19], [2.77, 6.53, 18.45], [0.0, 0.0, 18.47], [2.69, 3.72, 18.47], [7.88, 2.77, 18.49], [6.66, 6.5, 20.74], [6.61, 3.72, 20.76], [3.92, 0.0, 20.76], [3.99, 2.81, 20.78], [7.91, 2.81, 23.04], [2.69, 3.72, 23.06], [0.0, 0.0, 23.06], [2.74, 6.5, 23.08], [3.6, 3.5, 25.97], [4.16, 0.95, 25.15], [6.24, 3.72, 25.1], [7.02, 6.41, 25.05], [2.35, 7.29, 27.57], [4.1, 13.44, 27.36], [4.14, 2.47, 28.64], [8.01, 2.7, 27.16], [9.25, 10.29, 7.0], [3.36, 0.16, 7.75], [3.77, 11.6, 7.7], [4.14, 13.99, 6.5], [8.25, 13.95, 9.33], [5.67, 7.15, 9.02], [7.97, 11.16, 9.32], [5.4, 10.05, 9.33], [4.21, 13.94, 11.56], [4.16, 11.16, 11.58], [9.3, 7.44, 11.58], [9.38, 10.25, 11.59], [5.46, 10.25, 13.85], [8.08, 11.16, 13.87], [5.39, 7.44, 13.87], [8.13, 13.94, 13.89], [9.35, 10.22, 16.15], [9.3, 7.44, 16.17], [4.16, 11.16, 16.17], [4.24, 13.97, 16.19], [8.15, 13.97, 18.45], [5.39, 7.44, 18.47], [8.08, 11.16, 18.47], [5.44, 10.22, 18.49], [4.21, 13.94, 20.74], [4.16, 11.16, 20.76], [9.3, 7.44, 20.76], [9.38, 10.25, 20.78], [5.46, 10.25, 23.04], [8.08, 11.16, 23.06], [5.39, 7.44, 23.06], [8.13, 13.94, 23.08], [10.0, 10.82, 26.26], [9.53, 8.29, 25.04], [5.05, 11.27, 25.7], [4.84, 14.13, 24.86], [8.54, 14.0, 26.73], [5.05, 6.8, 28.35], [6.55, 12.66, 28.36], [6.38, 9.04, 27.28], [4.11, 7.0, 45.34], [5.16, 8.24, 45.35], [3.65, 8.49, 44.82], [5.63, 6.74, 44.8], [2.98, 7.03, 44.04], [4.95, 9.39, 44.04], [6.32, 8.24, 44.06], [8.57, 7.64, 44.32], [4.35, 5.99, 44.02], [7.78, 8.74, 43.95], [1.53, 6.52, 43.95], [5.79, 6.73, 43.1], [3.51, 8.53, 43.1], [8.46, 9.44, 42.72], [8.67, 5.85, 42.72], [5.25, 8.33, 42.61], [4.06, 6.94, 42.59], [6.97, 6.04, 42.14], [2.33, 9.23, 42.14], [7.47, 9.51, 41.26], [8.35, 6.9, 41.26], [1.84, 5.75, 41.26], [4.17, 5.11, 41.21], [8.8, 8.48, 41.26], [3.4, 6.31, 41.25], [5.95, 8.9, 41.26], [2.35, 9.23, 40.37], [6.95, 6.04, 40.36], [4.08, 6.94, 39.91], [5.25, 8.33, 39.9], [8.67, 5.85, 39.83], [8.48, 9.43, 39.82], [3.52, 8.52, 39.38], [5.78, 6.75, 39.37], [3.06, 7.03, 38.48], [4.91, 9.38, 38.47], [6.25, 8.25, 38.47], [8.56, 7.59, 38.47], [4.39, 6.02, 38.47], [7.81, 8.79, 38.47], [1.54, 6.42, 38.47], [5.78, 6.75, 37.58], [3.52, 8.52, 37.58], [8.48, 9.42, 37.12], [8.67, 5.85, 37.11], [5.24, 8.33, 37.05], [4.07, 6.94, 37.04], [6.95, 6.04, 36.59], [2.35, 9.23, 36.58], [7.46, 9.51, 35.69], [8.34, 6.9, 35.69], [1.84, 5.77, 35.69], [4.15, 5.11, 35.68], [8.8, 8.5, 35.69], [3.4, 6.31, 35.69], [5.95, 8.9, 35.69], [2.35, 9.23, 34.79], [6.95, 6.04, 34.79], [4.08, 6.94, 34.34], [5.25, 8.33, 34.33], [8.67, 5.85, 34.26], [8.48, 9.43, 34.25], [3.52, 8.52, 33.8], [5.78, 6.75, 33.79], [3.05, 7.03, 32.92], [4.9, 9.37, 32.93], [6.23, 8.24, 32.89], [8.57, 7.62, 32.93], [4.42, 6.01, 32.91], [7.79, 8.81, 32.9], [1.53, 6.45, 32.93], [5.75, 6.77, 31.98], [3.47, 8.5, 32.02], [8.43, 9.46, 31.56], [8.63, 5.87, 31.6], [5.16, 8.39, 31.48], [4.05, 6.96, 31.47], [6.92, 6.03, 31.0], [2.28, 9.12, 30.96], [7.27, 9.74, 30.26], [8.24, 6.88, 30.16], [1.85, 5.78, 30.22], [4.22, 5.18, 29.87], [8.57, 8.49, 30.15], [3.35, 6.22, 30.28], [5.68, 9.33, 30.34], [2.01, 8.98, 29.15], [6.97, 6.02, 29.19], [8.72, 5.86, 28.77], [8.18, 9.47, 28.77], [5.09, 11.96, 45.34], [6.14, 13.2, 45.35], [4.63, 13.45, 44.82], [6.61, 11.7, 44.8], [3.96, 11.99, 44.04], [5.93, 14.35, 44.04], [7.3, 13.2, 44.06], [9.55, 12.6, 44.32], [5.34, 10.95, 44.02], [8.76, 13.7, 43.95], [2.51, 11.48, 43.95], [6.77, 11.7, 43.1], [4.49, 13.49, 43.1], [9.44, 14.4, 42.72], [9.65, 10.81, 42.72], [6.23, 13.29, 42.61], [5.04, 11.9, 42.59], [7.95, 11.0, 42.14], [3.31, 14.19, 42.14], [8.45, 14.47, 41.26], [9.33, 11.86, 41.26], [2.82, 10.72, 41.26], [5.15, 10.07, 41.21], [9.78, 13.45, 41.26], [4.39, 11.27, 41.25], [6.93, 13.86, 41.26], [3.33, 14.19, 40.37], [7.93, 11.0, 40.36], [5.06, 11.9, 39.91], [6.23, 13.29, 39.9], [9.65, 10.81, 39.83], [9.46, 14.39, 39.82], [4.5, 13.48, 39.38], [6.76, 11.71, 39.37], [4.04, 11.99, 38.48], [5.89, 14.34, 38.47], [7.23, 13.21, 38.47], [9.54, 12.55, 38.47], [5.37, 10.98, 38.47], [8.79, 13.75, 38.47], [2.52, 11.38, 38.47], [6.76, 11.71, 37.58], [4.5, 13.48, 37.58], [9.46, 14.38, 37.12], [9.65, 10.81, 37.11], [6.23, 13.29, 37.05], [5.05, 11.91, 37.04], [7.93, 11.0, 36.59], [3.33, 14.19, 36.58], [8.44, 14.47, 35.69], [9.32, 11.86, 35.69], [2.82, 10.73, 35.69], [5.13, 10.07, 35.68], [9.78, 13.46, 35.69], [4.38, 11.27, 35.69], [6.93, 13.86, 35.69], [3.33, 14.19, 34.79], [7.93, 11.0, 34.79], [5.06, 11.9, 34.34], [6.23, 13.29, 34.33], [9.65, 10.81, 34.26], [9.46, 14.39, 34.25], [4.5, 13.48, 33.8], [6.76, 11.71, 33.79], [4.07, 11.98, 32.85], [5.9, 14.32, 32.88], [7.25, 13.2, 32.9], [9.58, 12.51, 32.88], [5.41, 10.96, 32.91], [8.83, 13.72, 32.9], [2.56, 11.34, 32.85], [6.81, 11.73, 32.01], [4.53, 13.44, 31.93], [9.5, 14.39, 31.55], [9.73, 10.76, 31.47], [6.25, 13.29, 31.44], [5.11, 11.81, 31.37], [8.03, 11.09, 31.04], [3.37, 14.18, 30.94], [8.44, 14.53, 30.14], [9.46, 11.82, 30.0], [2.93, 10.48, 30.0], [5.34, 9.97, 29.07], [9.83, 13.48, 30.04], [4.61, 10.8, 30.15], [6.96, 13.97, 30.17], [3.29, 14.26, 29.16], [7.95, 11.12, 29.27], [9.52, 10.63, 28.55], [9.43, 14.56, 28.67], [3.13, 2.04, 45.34], [4.18, 3.28, 45.35], [2.66, 3.53, 44.82], [4.65, 1.78, 44.8], [2.0, 2.07, 44.04], [3.97, 4.43, 44.04], [5.34, 3.28, 44.06], [7.59, 2.68, 44.32], [3.37, 1.02, 44.02], [6.8, 3.78, 43.95], [0.55, 1.56, 43.95], [4.81, 1.77, 43.1], [2.53, 3.57, 43.1], [7.48, 4.47, 42.72], [7.69, 0.89, 42.72], [4.27, 3.37, 42.61], [3.08, 1.98, 42.59], [5.98, 1.08, 42.14], [1.35, 4.27, 42.14], [6.49, 4.55, 41.26], [7.37, 1.94, 41.26], [0.86, 0.79, 41.26], [3.19, 0.15, 41.21], [7.82, 3.52, 41.26], [2.42, 1.34, 41.25], [4.97, 3.94, 41.26], [1.37, 4.27, 40.37], [5.97, 1.08, 40.36], [3.09, 1.98, 39.91], [4.27, 3.37, 39.9], [7.69, 0.89, 39.83], [7.5, 4.46, 39.82], [2.54, 3.56, 39.38], [4.8, 1.79, 39.37], [2.08, 2.07, 38.48], [3.93, 4.41, 38.47], [5.27, 3.29, 38.47], [7.58, 2.63, 38.47], [3.41, 1.06, 38.47], [6.83, 3.83, 38.47], [0.56, 1.46, 38.47], [4.8, 1.79, 37.58], [2.54, 3.56, 37.58], [7.5, 4.46, 37.12], [7.69, 0.89, 37.11], [4.26, 3.37, 37.05], [3.09, 1.98, 37.04], [5.97, 1.08, 36.59], [1.37, 4.27, 36.58], [6.48, 4.55, 35.69], [7.36, 1.93, 35.69], [0.86, 0.81, 35.69], [3.17, 0.15, 35.68], [7.81, 3.54, 35.69], [2.42, 1.35, 35.69], [4.97, 3.94, 35.69], [1.37, 4.27, 34.79], [5.97, 1.08, 34.79], [3.09, 1.98, 34.34], [4.27, 3.37, 34.33], [7.69, 0.89, 34.26], [7.5, 4.46, 34.25], [2.54, 3.56, 33.8], [4.8, 1.79, 33.79], [2.09, 2.08, 32.9], [3.95, 4.42, 32.91], [5.27, 3.27, 32.91], [7.6, 2.6, 32.93], [3.43, 1.04, 32.89], [6.83, 3.81, 32.92], [0.59, 1.45, 32.91], [4.79, 1.78, 32.03], [2.57, 3.58, 32.04], [7.47, 4.48, 31.6], [7.74, 0.87, 31.55], [4.28, 3.38, 31.47], [3.09, 2.01, 31.45], [6.0, 1.09, 31.09], [1.37, 4.28, 31.12], [6.47, 4.52, 30.08], [7.38, 1.97, 30.21], [0.91, 0.85, 30.06], [3.21, 0.23, 29.92], [7.85, 3.54, 30.23], [2.43, 1.41, 30.1], [4.98, 3.99, 30.16], [1.35, 4.3, 29.43], [5.95, 1.2, 29.35], [7.56, 1.07, 28.73], [7.66, 4.39, 28.71]], "largest_force_eV_per_A": 0.11}, "notes_on_the_results": {"warnings": ["Alone, the slab of B₄C has states deep in its gap, as a face that isn't fully reconstructed does. Its bare levels, the dipole and the work may therefore be far from a real surface's, and so may the line-up where the crystals hardly bond.", "The joined cell has next to no gap in r²SCAN, so the offsets depend on how the states there are filled.", "The joined cell has rearranged, moving an atom of In in AgInTe₂ by 2.3 Å, and another search could end elsewhere.", "The crystals have begun to react or mix, and the values include that. These atoms have lost at least half of their shortest bonds to their own crystal, and are bonded to the other: 2 In of AgInTe₂ (from Te to C) and 1 Te of AgInTe₂ (from Ag to B)."]}, "run_times": ["structure search with the learned potential PET-MAD and D3 (350 atoms): 2,058 s on 16 vCPUs (AMD EPYC).", "r²SCAN+rVV10 potentials and edges of a bulk crystal in our DFT code, 2 runs (8 to 15 atoms): 5 to 6 s each on 16 vCPUs (AMD EPYC).", "HSE06 band edges of a bulk crystal in our DFT code, 2 runs (8 to 15 atoms): 6 to 16 s each on 16 vCPUs (AMD EPYC).", "r²SCAN+rVV10 relaxation of a slab in our DFT code, 5 runs (80 to 350 atoms): 156 to 3,215 s each on 16 vCPUs (AMD EPYC, Intel Xeon).", "r²SCAN+rVV10 single point of a slab in our DFT code, 5 runs (80 to 350 atoms): 91 to 686 s each on 16 vCPUs (AMD EPYC, Intel Xeon)."]}